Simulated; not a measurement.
{"formula": "Ra2PbTeO6", "space_group": "Fm-3m", "property": "Bader charges", "method": {"name": "r²SCAN, with Bader's analysis of the density", "program": "our DFT code", "known_error": "In our tests on over 100 crystals, our DFT code's and VASP's mean charges of an element differed by 0.01 e in the median, and by about 0.3 e at most, in perchlorates, where our DFT code's match a calculation with all the electrons."}, "notes": ["A Bader charge is not an oxidation state: in a salt it's usually smaller, and in an alloy it also counts how the atoms share the space.", "Our own script averages the atoms' charges, and gives any maximum of the density on a bond between two like atoms of a non-metal or metalloid to those atoms.", "The values leave out spin–orbit coupling.", "The remaining notes are on the crystal's structure and ground state.", "Nearly all the compounds of Ra from which the hull is built are copies of like elements' compounds, so a missing competing phase is likelier than usual.", "The gap in r²SCAN is typically 20 to 30% too narrow, by our tests.", "With spin–orbit coupling a gap in r²SCAN is usually too narrow, so it needn't be nearer the real one than the gap without."], "values": {"mean_charges_e": {"Ra": 1.64, "Pb": 1.46, "Te": 3.33, "O": -1.35}, "mean_basin_volumes_Å3": {"Ra": 27.2, "Pb": 18.6, "Te": 8.6, "O": 14.4}}, "structure": {"cell": {"a": 8.754}, "sites": [["Ra", "8c", 0.25, 0.25, 0.25], ["Pb", "4a", 0, 0, 0], ["Te", "4b", 0.5, 0.5, 0.5], ["O", "24e", 0.278, 0, 0]], "relaxed_in": "r²SCAN", "starting_structure": "a guess, made by putting other elements into another crystal's structure, with its cell estimated from like compounds, by learned potentials and a fit to DFT's volumes"}, "ground_state": {"method": "r²SCAN", "program": "our DFT code", "energy_above_hull_meV_per_atom": 0, "magnetic_order": "none"}, "run_times": {"this_property": ["Our DFT code, r²SCAN single point with Bader charges (10 atoms, 6×6×6 k-mesh): 7 s on 4 vCPUs (Intel Xeon)."]}}